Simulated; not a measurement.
{"formula": "Ca11Zn6Sb12", "space_group": "C2/m", "property": "Bader charges", "method": {"name": "r²SCAN+rVV10, with Bader's analysis of the density", "program": "our DFT code", "known_error": "In our tests on over 100 crystals, our DFT code's and VASP's mean charges of an element differed by 0.01 e in the median, and by about 0.3 e at most, in perchlorates, where our DFT code's match a calculation with all the electrons."}, "notes": ["Sites are numbered by element in the order of the structure's list, and are given only where an element's atoms differ by 0.05 e or more.", "A Bader charge is not an oxidation state: in a salt it's usually smaller, and in an alloy it also counts how the atoms share the space.", "Our own script averages the atoms' charges, and gives any maximum of the density on a bond between two like atoms of a non-metal or metalloid to those atoms.", "The values leave out spin–orbit coupling.", "The remaining notes are on the crystal's structure and ground state.", "The ground state's band edges weren't searched for again with spin–orbit coupling, so its gap with that may be too wide. The ground state's two gaps alone don't show whether spin–orbit coupling has inverted the bands.", "With spin–orbit coupling a gap in r²SCAN+rVV10 is usually too narrow, unless the bands are inverted, so it needn't be nearer the real one than the gap without."], "caution": "The crystal's structure or ground state is in some doubt; see the notes after the results.", "values": {"mean_charges_e": {"Ca": 1.41, "Zn": 0.15, "Sb": -1.37}, "charges_of_unlike_sites_e": {"Zn1": 0.09, "Zn2": 0.19, "Zn3": 0.18, "Sb1": -1.27, "Sb2": -1.26, "Sb3": -1.71, "Sb4": -1.38, "Sb5": -1.45, "Sb6": -1.13}, "mean_basin_volumes_Å3": {"Ca": 14.9, "Zn": 18.3, "Sb": 42.6}}, "structure": {"cell": {"a": 31.09, "b": 4.494, "c": 11.941, "beta": 109.8}, "sites": [["Ca", "2a", 0, 0, 0], ["Ca", "4i", 0.019, 0, 0.6801], ["Ca", "4i", 0.1151, 0, 0.5063], ["Ca", "4i", 0.1261, 0, 0.0181], ["Ca", "4i", 0.2006, 0, 0.342], ["Ca", "4i", 0.2789, 0, 0.1344], ["Zn", "4i", 0.2171, 0, 0.672], ["Zn", "4i", 0.4009, 0, 0.2571], ["Zn", "4i", 0.4537, 0, 0.7547], ["Sb", "4i", 0.0886, 0, 0.233], ["Sb", "4i", 0.1478, 0, 0.7828], ["Sb", "4i", 0.2946, 0, 0.863], ["Sb", "4i", 0.308, 0, 0.465], ["Sb", "4i", 0.4535, 0, 0.118], ["Sb", "4i", 0.4549, 0, 0.4993]], "relaxed_in": "r²SCAN+rVV10", "starting_structure": "a guess, made by putting other elements into another crystal's structure, and relaxing or resizing it with learned potentials"}, "ground_state": {"method": "r²SCAN+rVV10", "program": "our DFT code", "energy_above_hull_meV_per_atom": 0, "magnetic_order": "none"}, "notes_on_the_results": {"notes": ["The remaining notes are on the crystal's structure and ground state.", "In r²SCAN+rVV10, a gap as narrow as this crystal's is often half the real one, or less."]}, "run_times": {"this_property": ["Our DFT code, r²SCAN+rVV10 single point with Bader charges (29 atoms, 48 k-points): 47 s on 16 vCPUs (Intel Xeon)."]}}